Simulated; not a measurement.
{"series": "Thermal ALD on Ru(10-15) from Ru(EtCp)2", "what_changes": "the co-reactant", "about": "These values are gathered from the members' own records, and the series may have further members that aren't given here. A pair of members is compared in the methods that have both. The methods disagree on it if two put it in opposite orders, each by more than any stated margin, and it's otherwise too close to tell if one is within that margin. Signs are counted likewise. A percentage is null where the mean size is within the margin. Agreement between methods doesn't show that they're right.", "quantities": [{"quantity": "the lowest temperature at which the film grows, limited or not, in K", "methods_and_checks": ["Our own mean-field simulations of thermal ALD on one face of the film, every 25 °C from 50 to 650 °C, with rate constants from plane-wave DFT: rev-vdW-DF2's structures and vibrations, and each functional's single points. Doses are 10 Pa of the precursor for 2 s and 100 Pa of each co-reactant for 10 s. optB88-vdW is close kin to rev-vdW-DF2, and RPBE has no dispersion, which can give a molecule a false barrier to landing. The model has only the film's own surface and buries free carbon only where a quantity says so, so it can miss the decomposition that ends a real window. It assumes that by-products never return, so that an uphill cycle can run, that a dose of Si or B limits itself, and that just one layer of a compound film can react in a cycle, and mixes freely. It also assumes that H and a co-reactant's own species don't crowd the precursor's, though in DFT's layers they do. Many windows rest on that, so a note gives rev-vdW-DF2's value with shared crowding where it differs. Each cycle has its own list of steps, whose choice can change a carbon-bearing precursor's growth hundreds of times, and decide whether there is any. A full layer can jam, since a step's products need their whole size in it, which can give a false lack of growth. Growth can be very sensitive to those sizes: making one residue 7% smaller cut one cycle's a hundredfold, and giving fragments that differ only in H their own sizes, in place of one, moved some onsets by over 200 K, in several functionals alike. Growth counts as the film's where it's near its composition, the precursor doesn't go on depositing with its residues, and no one foreign solid stays favoured, with over one atom a nm² of its foreign elements on the face, through all the doses (in unlimited growth, the precursor's) of the last cycle, or of most of the last ones where they swing. One usually is after some dose, so a real film may be impure. Growth doesn't count as self-limited where a longer dose of the precursor, or of a co-reactant with Al or Zn, was found to raise the deposit steeply, to several layers. All four functionals put every checked deposition from a halide, a carbonyl or RuO4 too far uphill, by about half of its enthalpy's mean size, so a lack of growth, or etching, may be false even where they agree. This model missed our pass mark against published processes (70% of each outcome right, and temperatures within 50 K, better than guessing their median and 75% in order). So did an earlier version, whose cases guided its changes. It ran at its own doses, on flat faces, and is fitted to no case, but wasn't built blind to any. Growth counted, self-limited or not, at any temperature that the paper tried, unless one foreign solid stayed favoured. The figures are rev-vdW-DF2's. Its new cases are too few for a pass. Of 6 processes that grew the metal, it grew it in 3, but all of those are just old cases with one more dose. In 6 that grew an oxide or a nitride, it grew no metal, but nothing else either. For 7 precursors, its temperatures of decomposition were a mean 219 K from the published ones (42% of the absolute temperature; +162 K with its sign), or 120 K (23%; +40 K) if their carbon can become graphite, against 85 K for guessing their median. Many of the published ones are only upper bounds, and one is disputed. On the old cases, which are no test of the changes, it grew the metal in 19 of the 24 that did (RPBE in 4, and rev-vdW-DF2 in 2 if every adsorbate crowds every other), and wrongly in 3 of the 11 that didn't. It was off by 78 K (16%; +58 K) in 18 lowest reported temperatures of growth, against 47 K for guessing, and by 267 K (50%; +255 K) in 8 of decomposition, or 126 K (24%; +37 K) with graphite, against 86 K. Temperatures outside 50 to 650 °C count as those ends, and without graphite 9 of the 15 precursors didn't decompose below 650 °C. Most of the processes that grew the metal burn the ligands of Ru, Rh or Ir, and none confirms the model's growth from a chloride, or of a silicide or an aluminide. The model also missed our pass mark on published processes for Co, Cu, Ni, Pt, W and four nitrides, with no silicide or aluminide among them. They were listed beforehand, but the model was then changed after runs on closely related cycles, and a few weren't calculated. In rev-vdW-DF2 it grew the metal in 13 of 15 that did (7 if every adsorbate crowds every other, and 4 in RPBE), though two of those were only a Cu precursor's own decomposition. The count stayed at 13 until more of nitrogen's steps were added, which made it 14, but that came after these results had been seen, so the gain is no test. It grew the metal in just 2 of 12 more that had been set aside as poorer tests. It grew a conducting nitride in 2 of 10 that did, and only from 450 °C. Of 28 that gave an oxide, another nitride or nothing, it wrongly grew the conductor in 11 (4 with that crowding), and nothing in 14. With O₂ or O₃ as the only co-reactant, all 12 processes of Co, Cu, Ni and W really gave oxides, but it gave the metal in 7. It was off by a mean 122 K (23% of the absolute temperature; +89 K with its sign) in 11 lowest reported temperatures of growth, most of all on the nitrides, against 79 K for guessing their median. In 11 temperatures of decomposition, many only bounds and none on Cu or Ni, it was off by 264 K (51%; +264 K), or 135 K (26%; +84 K) with graphite, against 66 K. Those figures count as 650 °C the 2 that didn't grow below that, and the 7 that didn't decompose (1 with graphite)."], "members": [{"member": "CH3OH", "note": "None up to 923 K in rev-vdW-DF2, r²SCAN+rVV10, optB88-vdW and RPBE. In the model all sites are alike, and each fragment and top has the best place that was found, so on this face every site can act as the step's edge, and the terraces have no paths of their own. As the precursor lands, a ligand already lets go of much of its hold on the metal, so its binding includes that, and its first barriers aren't those of the whole molecule. Whether a search finds such a form is partly chance, and can make similar precursors' binding differ by over 2 eV. The precursor's carbon has no sink in the model's main runs, so any that stays shuts the face, and limits the growth by assumption. A lack of deposition by the precursor alone, or a window's upper end, is therefore no sign that it's stable. In the other limit, if its carbon can also become graphite with no barrier, which may be too easy, the precursor alone first goes on depositing at 300 °C in rev-vdW-DF2. Only bare C atoms and chains become graphite, so any other fragments can jam the face, and delay that by over 100 K."}, {"member": "H2", "note": "None up to 923 K in rev-vdW-DF2, r²SCAN+rVV10, optB88-vdW and RPBE. The cycles already deposit from 623 K in optB88-vdW (solid C), and only the favouring of that solid keeps this from counting. How much of it would form wasn't calculated. In the model all sites are alike, and each fragment and top has the best place that was found, so on this face every site can act as the step's edge, and the terraces have no paths of their own. As the precursor lands, a ligand already lets go of much of its hold on the metal, so its binding includes that, and its first barriers aren't those of the whole molecule. Whether a search finds such a form is partly chance, and can make similar precursors' binding differ by over 2 eV. The precursor's carbon has no sink in the model's main runs, so any that stays shuts the face, and limits the growth by assumption. A lack of deposition by the precursor alone, or a window's upper end, is therefore no sign that it's stable. In the other limit, if its carbon can also become graphite with no barrier, which may be too easy, the precursor alone first goes on depositing at 300 °C in rev-vdW-DF2. Only bare C atoms and chains become graphite, so any other fragments can jam the face, and delay that by over 100 K."}, {"member": "H2O", "note": "With shared crowding, none. At 325 °C rev-vdW-DF2 favours solid RuO2 after H2O, by 0.15 eV an atom. The model keeps such atoms on top, for another dose to remove, so a real film may be less pure, or that solid. In the model all sites are alike, and each fragment and top has the best place that was found, so on this face every site can act as the step's edge, and the terraces have no paths of their own. As the precursor lands, a ligand already lets go of much of its hold on the metal, so its binding includes that, and its first barriers aren't those of the whole molecule. Whether a search finds such a form is partly chance, and can make similar precursors' binding differ by over 2 eV. The precursor's carbon has no sink in the model's main runs, so any that stays shuts the face, and limits the growth by assumption. A lack of deposition by the precursor alone, or a window's upper end, is therefore no sign that it's stable. In the other limit, if its carbon can also become graphite with no barrier, which may be too easy, the precursor alone first goes on depositing at 300 °C in rev-vdW-DF2. Only bare C atoms and chains become graphite, so any other fragments can jam the face, and delay that by over 100 K.", "rev-vdW-DF2": 498.0, "r²SCAN+rVV10": 548.0, "optB88-vdW": 498.0, "RPBE": 673.0}, {"member": "HCOOH", "note": "With shared crowding, none. At 400 °C rev-vdW-DF2 favours solid C after Ru(EtCp)2, by 0.18 eV an atom. The model keeps such atoms on top, for another dose to remove, so a real film may be less pure, or that solid. In the model all sites are alike, and each fragment and top has the best place that was found, so on this face every site can act as the step's edge, and the terraces have no paths of their own. As the precursor lands, a ligand already lets go of much of its hold on the metal, so its binding includes that, and its first barriers aren't those of the whole molecule. Whether a search finds such a form is partly chance, and can make similar precursors' binding differ by over 2 eV. The precursor's carbon has no sink in the model's main runs, so any that stays shuts the face, and limits the growth by assumption. A lack of deposition by the precursor alone, or a window's upper end, is therefore no sign that it's stable. In the other limit, if its carbon can also become graphite with no barrier, which may be too easy, the precursor alone first goes on depositing at 300 °C in rev-vdW-DF2. Only bare C atoms and chains become graphite, so any other fragments can jam the face, and delay that by over 100 K. At 400 °C in r²SCAN+rVV10, where no growth is given, Ru starts to deposit within 200 more cycles, though perhaps not as the pure film. A functional was run so long at one temperature at most, so growth may start late at others too. At 375 °C in rev-vdW-DF2 the cycles don't settle, but swing, and their mean is given. Such swings need the model's uniform layer, and may not be real.", "rev-vdW-DF2": 648.0, "r²SCAN+rVV10": 698.0, "optB88-vdW": 673.0, "RPBE": 623.0}, {"member": "N2H4", "note": "With shared crowding, 773 K. The cycles already deposit from 698 K in r²SCAN+rVV10 (solid C), and only the favouring of that solid keeps this from counting. How much of it would form wasn't calculated. At 425 °C rev-vdW-DF2 favours solid C after Ru(EtCp)2, by 0.43 eV an atom. The model keeps such atoms on top, for another dose to remove, so a real film may be less pure, or that solid. In the model all sites are alike, and each fragment and top has the best place that was found, so on this face every site can act as the step's edge, and the terraces have no paths of their own. As the precursor lands, a ligand already lets go of much of its hold on the metal, so its binding includes that, and its first barriers aren't those of the whole molecule. Whether a search finds such a form is partly chance, and can make similar precursors' binding differ by over 2 eV. The precursor's carbon has no sink in the model's main runs, so any that stays shuts the face, and limits the growth by assumption. A lack of deposition by the precursor alone, or a window's upper end, is therefore no sign that it's stable. In the other limit, if its carbon can also become graphite with no barrier, which may be too easy, the precursor alone first goes on depositing at 300 °C in rev-vdW-DF2. Only bare C atoms and chains become graphite, so any other fragments can jam the face, and delay that by over 100 K.", "rev-vdW-DF2": 698.0, "r²SCAN+rVV10": 723.0, "optB88-vdW": 673.0, "RPBE": 748.0}, {"member": "NH3", "note": "With shared crowding, 898 K. The cycles already deposit from 748 K in rev-vdW-DF2 (solid C) and 723 K in optB88-vdW (solid C), and only the favouring of that solid keeps this from counting. How much of it would form wasn't calculated. In the model all sites are alike, and each fragment and top has the best place that was found, so on this face every site can act as the step's edge, and the terraces have no paths of their own. As the precursor lands, a ligand already lets go of much of its hold on the metal, so its binding includes that, and its first barriers aren't those of the whole molecule. Whether a search finds such a form is partly chance, and can make similar precursors' binding differ by over 2 eV. The precursor's carbon has no sink in the model's main runs, so any that stays shuts the face, and limits the growth by assumption. A lack of deposition by the precursor alone, or a window's upper end, is therefore no sign that it's stable. In the other limit, if its carbon can also become graphite with no barrier, which may be too easy, the precursor alone first goes on depositing at 300 °C in rev-vdW-DF2. Only bare C atoms and chains become graphite, so any other fragments can jam the face, and delay that by over 100 K.", "rev-vdW-DF2": 773.0, "r²SCAN+rVV10": 773.0, "optB88-vdW": 748.0, "RPBE": 773.0}, {"member": "O2", "note": "None up to 923 K in RPBE. With shared crowding, none. At 300 °C rev-vdW-DF2 favours solid RuO2 after O2, by 0.68 eV an atom. The model keeps such atoms on top, for another dose to remove, so a real film may be less pure, or that solid. In the model all sites are alike, and each fragment and top has the best place that was found, so on this face every site can act as the step's edge, and the terraces have no paths of their own. As the precursor lands, a ligand already lets go of much of its hold on the metal, so its binding includes that, and its first barriers aren't those of the whole molecule. Whether a search finds such a form is partly chance, and can make similar precursors' binding differ by over 2 eV. The precursor's carbon has no sink in the model's main runs, so any that stays shuts the face, and limits the growth by assumption. A lack of deposition by the precursor alone, or a window's upper end, is therefore no sign that it's stable. In the other limit, if its carbon can also become graphite with no barrier, which may be too easy, the precursor alone first goes on depositing at 300 °C in rev-vdW-DF2. Only bare C atoms and chains become graphite, so any other fragments can jam the face, and delay that by over 100 K. RuO2 or RuO3 leaves as fast as its vapour pressure in the model allows at 550 to 650 °C in rev-vdW-DF2; 600 to 650 °C in r²SCAN+rVV10; 525 to 650 °C in optB88-vdW; 400 to 575 °C in RPBE. That rate is an upper bound, and the pressure can be several powers of ten off, so any etching, onset or end of growth there is unsure. Up to 400 °C the film is etched as RuO4 in only some functionals (200 to 400 °C in RPBE), so that may be their error. Near or below the simulated amounts of O*, DFT's layers rebuild the face or react, so their saturation is unsure, and a real face may go on reacting.", "rev-vdW-DF2": 448.0, "r²SCAN+rVV10": 473.0, "optB88-vdW": 473.0}, {"member": "O2 and then H2", "note": "None up to 923 K in RPBE. With shared crowding, 573 K. At 300 °C rev-vdW-DF2 favours solid C after Ru(EtCp)2, by 0.49 eV an atom; and RuO2 after O2, by 0.68 eV an atom. The model keeps such atoms on top, for another dose to remove, so a real film may be less pure, or that solid. In the model all sites are alike, and each fragment and top has the best place that was found, so on this face every site can act as the step's edge, and the terraces have no paths of their own. As the precursor lands, a ligand already lets go of much of its hold on the metal, so its binding includes that, and its first barriers aren't those of the whole molecule. Whether a search finds such a form is partly chance, and can make similar precursors' binding differ by over 2 eV. The precursor's carbon has no sink in the model's main runs, so any that stays shuts the face, and limits the growth by assumption. A lack of deposition by the precursor alone, or a window's upper end, is therefore no sign that it's stable. In the other limit, if its carbon can also become graphite with no barrier, which may be too easy, the precursor alone first goes on depositing at 300 °C in rev-vdW-DF2. Only bare C atoms and chains become graphite, so any other fragments can jam the face, and delay that by over 100 K. RuO2 or RuO3 leaves as fast as its vapour pressure in the model allows at 550 to 650 °C in rev-vdW-DF2; 600 to 650 °C in r²SCAN+rVV10; 525 to 650 °C in optB88-vdW; 400 to 575 °C in RPBE. That rate is an upper bound, and the pressure can be several powers of ten off, so any etching, onset or end of growth there is unsure. Up to 400 °C the film is etched as RuO4 in only some functionals (200 to 400 °C in RPBE), so that may be their error.", "rev-vdW-DF2": 448.0, "r²SCAN+rVV10": 473.0, "optB88-vdW": 448.0}, {"member": "O3", "note": "None up to 923 K in RPBE. With shared crowding, none. At 300 °C rev-vdW-DF2 favours solid RuO2 after O3, by 0.68 eV an atom. The model keeps such atoms on top, for another dose to remove, so a real film may be less pure, or that solid. In the model all sites are alike, and each fragment and top has the best place that was found, so on this face every site can act as the step's edge, and the terraces have no paths of their own. As the precursor lands, a ligand already lets go of much of its hold on the metal, so its binding includes that, and its first barriers aren't those of the whole molecule. Whether a search finds such a form is partly chance, and can make similar precursors' binding differ by over 2 eV. The precursor's carbon has no sink in the model's main runs, so any that stays shuts the face, and limits the growth by assumption. A lack of deposition by the precursor alone, or a window's upper end, is therefore no sign that it's stable. In the other limit, if its carbon can also become graphite with no barrier, which may be too easy, the precursor alone first goes on depositing at 300 °C in rev-vdW-DF2. Only bare C atoms and chains become graphite, so any other fragments can jam the face, and delay that by over 100 K. RuO2 or RuO3 leaves as fast as its vapour pressure in the model allows at 550 to 650 °C in rev-vdW-DF2; 600 to 650 °C in r²SCAN+rVV10; 525 to 650 °C in optB88-vdW; 400 to 600 °C in RPBE. That rate is an upper bound, and the pressure can be several powers of ten off, so any etching, onset or end of growth there is unsure. Up to 400 °C the film is etched as RuO4 in only some functionals (200 to 400 °C in RPBE), so that may be their error. Near or below the simulated amounts of O*, DFT's layers rebuild the face or react, so their saturation is unsure, and a real face may go on reacting.", "rev-vdW-DF2": 448.0, "r²SCAN+rVV10": 473.0, "optB88-vdW": 473.0}, {"member": "O3 and then H2", "note": "None up to 923 K in RPBE. With shared crowding, 573 K. At 300 °C rev-vdW-DF2 favours solid C after Ru(EtCp)2, by 0.49 eV an atom; and RuO2 after O3, by 0.68 eV an atom. The model keeps such atoms on top, for another dose to remove, so a real film may be less pure, or that solid. In the model all sites are alike, and each fragment and top has the best place that was found, so on this face every site can act as the step's edge, and the terraces have no paths of their own. As the precursor lands, a ligand already lets go of much of its hold on the metal, so its binding includes that, and its first barriers aren't those of the whole molecule. Whether a search finds such a form is partly chance, and can make similar precursors' binding differ by over 2 eV. The precursor's carbon has no sink in the model's main runs, so any that stays shuts the face, and limits the growth by assumption. A lack of deposition by the precursor alone, or a window's upper end, is therefore no sign that it's stable. In the other limit, if its carbon can also become graphite with no barrier, which may be too easy, the precursor alone first goes on depositing at 300 °C in rev-vdW-DF2. Only bare C atoms and chains become graphite, so any other fragments can jam the face, and delay that by over 100 K. RuO2 or RuO3 leaves as fast as its vapour pressure in the model allows at 550 to 650 °C in rev-vdW-DF2; 600 to 650 °C in r²SCAN+rVV10; 525 to 650 °C in optB88-vdW; 400 to 600 °C in RPBE. That rate is an upper bound, and the pressure can be several powers of ten off, so any etching, onset or end of growth there is unsure. Up to 400 °C the film is etched as RuO4 in only some functionals (200 to 400 °C in RPBE), so that may be their error.", "rev-vdW-DF2": 448.0, "r²SCAN+rVV10": 473.0, "optB88-vdW": 448.0}], "agreement": {"margin": 25.0, "all methods but RPBE": {"on_each_member's_sign": {"agree": 8, "disagree": 0}, "on_each_pair's_order": {"agree": 19, "disagree": 0, "too_close_to_tell": 9}}, "all methods": {"on_each_member's_sign": {"agree": 8, "disagree": 0}, "on_each_pair's_order": {"agree": 17, "disagree": 1, "too_close_to_tell": 10}}, "r²SCAN+rVV10 against rev-vdW-DF2": {"on_each_member's_sign": {"agree": 8, "disagree": 0}, "on_each_pair's_order": {"agree": 21, "disagree": 0, "too_close_to_tell": 7}, "mean_difference": 28.1, "mean_absolute_difference_as_percent_of_the_mean_size": 5.1, "mean_absolute_difference_in_changes_between_members_as_percent_of_their_mean_size": 11.4}, "optB88-vdW against rev-vdW-DF2": {"on_each_member's_sign": {"agree": 8, "disagree": 0}, "on_each_pair's_order": {"agree": 19, "disagree": 0, "too_close_to_tell": 9}, "mean_difference": 3.12, "mean_absolute_difference_as_percent_of_the_mean_size": 2.8, "mean_absolute_difference_in_changes_between_members_as_percent_of_their_mean_size": 16.2}, "RPBE against rev-vdW-DF2": {"on_each_member's_sign": {"agree": 4, "disagree": 0}, "on_each_pair's_order": {"agree": 4, "disagree": 1, "too_close_to_tell": 1}, "mean_difference": 50.0, "mean_absolute_difference_as_percent_of_the_mean_size": 9.6, "mean_absolute_difference_in_changes_between_members_as_percent_of_their_mean_size": 74.3}}}, {"quantity": "the width of the film's window of self-limited growth up to 400 °C, in K (25 for each temperature in it)", "methods_and_checks": ["Our own mean-field simulations of thermal ALD on one face of the film, every 25 °C from 50 to 650 °C, with rate constants from plane-wave DFT: rev-vdW-DF2's structures and vibrations, and each functional's single points. Doses are 10 Pa of the precursor for 2 s and 100 Pa of each co-reactant for 10 s. optB88-vdW is close kin to rev-vdW-DF2, and RPBE has no dispersion, which can give a molecule a false barrier to landing. The model has only the film's own surface and buries free carbon only where a quantity says so, so it can miss the decomposition that ends a real window. It assumes that by-products never return, so that an uphill cycle can run, that a dose of Si or B limits itself, and that just one layer of a compound film can react in a cycle, and mixes freely. It also assumes that H and a co-reactant's own species don't crowd the precursor's, though in DFT's layers they do. Many windows rest on that, so a note gives rev-vdW-DF2's value with shared crowding where it differs. Each cycle has its own list of steps, whose choice can change a carbon-bearing precursor's growth hundreds of times, and decide whether there is any. A full layer can jam, since a step's products need their whole size in it, which can give a false lack of growth. Growth can be very sensitive to those sizes: making one residue 7% smaller cut one cycle's a hundredfold, and giving fragments that differ only in H their own sizes, in place of one, moved some onsets by over 200 K, in several functionals alike. Growth counts as the film's where it's near its composition, the precursor doesn't go on depositing with its residues, and no one foreign solid stays favoured, with over one atom a nm² of its foreign elements on the face, through all the doses (in unlimited growth, the precursor's) of the last cycle, or of most of the last ones where they swing. One usually is after some dose, so a real film may be impure. Growth doesn't count as self-limited where a longer dose of the precursor, or of a co-reactant with Al or Zn, was found to raise the deposit steeply, to several layers. All four functionals put every checked deposition from a halide, a carbonyl or RuO4 too far uphill, by about half of its enthalpy's mean size, so a lack of growth, or etching, may be false even where they agree. This model missed our pass mark against published processes (70% of each outcome right, and temperatures within 50 K, better than guessing their median and 75% in order). So did an earlier version, whose cases guided its changes. It ran at its own doses, on flat faces, and is fitted to no case, but wasn't built blind to any. Growth counted, self-limited or not, at any temperature that the paper tried, unless one foreign solid stayed favoured. The figures are rev-vdW-DF2's. Its new cases are too few for a pass. Of 6 processes that grew the metal, it grew it in 3, but all of those are just old cases with one more dose. In 6 that grew an oxide or a nitride, it grew no metal, but nothing else either. For 7 precursors, its temperatures of decomposition were a mean 219 K from the published ones (42% of the absolute temperature; +162 K with its sign), or 120 K (23%; +40 K) if their carbon can become graphite, against 85 K for guessing their median. Many of the published ones are only upper bounds, and one is disputed. On the old cases, which are no test of the changes, it grew the metal in 19 of the 24 that did (RPBE in 4, and rev-vdW-DF2 in 2 if every adsorbate crowds every other), and wrongly in 3 of the 11 that didn't. It was off by 78 K (16%; +58 K) in 18 lowest reported temperatures of growth, against 47 K for guessing, and by 267 K (50%; +255 K) in 8 of decomposition, or 126 K (24%; +37 K) with graphite, against 86 K. Temperatures outside 50 to 650 °C count as those ends, and without graphite 9 of the 15 precursors didn't decompose below 650 °C. Most of the processes that grew the metal burn the ligands of Ru, Rh or Ir, and none confirms the model's growth from a chloride, or of a silicide or an aluminide. The model also missed our pass mark on published processes for Co, Cu, Ni, Pt, W and four nitrides, with no silicide or aluminide among them. They were listed beforehand, but the model was then changed after runs on closely related cycles, and a few weren't calculated. In rev-vdW-DF2 it grew the metal in 13 of 15 that did (7 if every adsorbate crowds every other, and 4 in RPBE), though two of those were only a Cu precursor's own decomposition. The count stayed at 13 until more of nitrogen's steps were added, which made it 14, but that came after these results had been seen, so the gain is no test. It grew the metal in just 2 of 12 more that had been set aside as poorer tests. It grew a conducting nitride in 2 of 10 that did, and only from 450 °C. Of 28 that gave an oxide, another nitride or nothing, it wrongly grew the conductor in 11 (4 with that crowding), and nothing in 14. With O₂ or O₃ as the only co-reactant, all 12 processes of Co, Cu, Ni and W really gave oxides, but it gave the metal in 7. It was off by a mean 122 K (23% of the absolute temperature; +89 K with its sign) in 11 lowest reported temperatures of growth, most of all on the nitrides, against 79 K for guessing their median. In 11 temperatures of decomposition, many only bounds and none on Cu or Ni, it was off by 264 K (51%; +264 K), or 135 K (26%; +84 K) with graphite, against 66 K. Those figures count as 650 °C the 2 that didn't grow below that, and the 7 that didn't decompose (1 with graphite)."], "members": [{"member": "CH3OH", "note": "In the model all sites are alike, and each fragment and top has the best place that was found, so on this face every site can act as the step's edge, and the terraces have no paths of their own. As the precursor lands, a ligand already lets go of much of its hold on the metal, so its binding includes that, and its first barriers aren't those of the whole molecule. Whether a search finds such a form is partly chance, and can make similar precursors' binding differ by over 2 eV. The precursor's carbon has no sink in the model's main runs, so any that stays shuts the face, and limits the growth by assumption. A lack of deposition by the precursor alone, or a window's upper end, is therefore no sign that it's stable. In the other limit, if its carbon can also become graphite with no barrier, which may be too easy, the precursor alone first goes on depositing at 300 °C in rev-vdW-DF2. Only bare C atoms and chains become graphite, so any other fragments can jam the face, and delay that by over 100 K.", "rev-vdW-DF2": 0.0, "r²SCAN+rVV10": 0.0, "optB88-vdW": 0.0, "RPBE": 0.0}, {"member": "H2", "note": "In the model all sites are alike, and each fragment and top has the best place that was found, so on this face every site can act as the step's edge, and the terraces have no paths of their own. As the precursor lands, a ligand already lets go of much of its hold on the metal, so its binding includes that, and its first barriers aren't those of the whole molecule. Whether a search finds such a form is partly chance, and can make similar precursors' binding differ by over 2 eV. The precursor's carbon has no sink in the model's main runs, so any that stays shuts the face, and limits the growth by assumption. A lack of deposition by the precursor alone, or a window's upper end, is therefore no sign that it's stable. In the other limit, if its carbon can also become graphite with no barrier, which may be too easy, the precursor alone first goes on depositing at 300 °C in rev-vdW-DF2. Only bare C atoms and chains become graphite, so any other fragments can jam the face, and delay that by over 100 K.", "rev-vdW-DF2": 0.0, "r²SCAN+rVV10": 0.0, "optB88-vdW": 0.0, "RPBE": 0.0}, {"member": "H2O", "note": "With shared crowding, 0 K. The precursor's own deposition leaves 75 K of rev-vdW-DF2's window if its carbon can also become graphite with no barrier. At 325 °C rev-vdW-DF2 favours solid RuO2 after H2O, by 0.15 eV an atom. The model keeps such atoms on top, for another dose to remove, so a real film may be less pure, or that solid. In the model all sites are alike, and each fragment and top has the best place that was found, so on this face every site can act as the step's edge, and the terraces have no paths of their own. As the precursor lands, a ligand already lets go of much of its hold on the metal, so its binding includes that, and its first barriers aren't those of the whole molecule. Whether a search finds such a form is partly chance, and can make similar precursors' binding differ by over 2 eV. The precursor's carbon has no sink in the model's main runs, so any that stays shuts the face, and limits the growth by assumption. A lack of deposition by the precursor alone, or a window's upper end, is therefore no sign that it's stable. In the other limit, if its carbon can also become graphite with no barrier, which may be too easy, the precursor alone first goes on depositing at 300 °C in rev-vdW-DF2. Only bare C atoms and chains become graphite, so any other fragments can jam the face, and delay that by over 100 K.", "rev-vdW-DF2": 200.0, "r²SCAN+rVV10": 150.0, "optB88-vdW": 200.0, "RPBE": 25.0}, {"member": "HCOOH", "note": "With shared crowding, 0 K. The precursor's own deposition leaves 0 K of rev-vdW-DF2's window if its carbon can also become graphite with no barrier. At 400 °C rev-vdW-DF2 favours solid C after Ru(EtCp)2, by 0.18 eV an atom. The model keeps such atoms on top, for another dose to remove, so a real film may be less pure, or that solid. In the model all sites are alike, and each fragment and top has the best place that was found, so on this face every site can act as the step's edge, and the terraces have no paths of their own. As the precursor lands, a ligand already lets go of much of its hold on the metal, so its binding includes that, and its first barriers aren't those of the whole molecule. Whether a search finds such a form is partly chance, and can make similar precursors' binding differ by over 2 eV. The precursor's carbon has no sink in the model's main runs, so any that stays shuts the face, and limits the growth by assumption. A lack of deposition by the precursor alone, or a window's upper end, is therefore no sign that it's stable. In the other limit, if its carbon can also become graphite with no barrier, which may be too easy, the precursor alone first goes on depositing at 300 °C in rev-vdW-DF2. Only bare C atoms and chains become graphite, so any other fragments can jam the face, and delay that by over 100 K. At 400 °C in r²SCAN+rVV10, where no growth is given, Ru starts to deposit within 200 more cycles, though perhaps not as the pure film. A functional was run so long at one temperature at most, so growth may start late at others too. At 375 °C in rev-vdW-DF2 the cycles don't settle, but swing, and their mean is given. Such swings need the model's uniform layer, and may not be real.", "rev-vdW-DF2": 50.0, "r²SCAN+rVV10": 0.0, "optB88-vdW": 25.0, "RPBE": 75.0}, {"member": "N2H4", "note": "In the model all sites are alike, and each fragment and top has the best place that was found, so on this face every site can act as the step's edge, and the terraces have no paths of their own. As the precursor lands, a ligand already lets go of much of its hold on the metal, so its binding includes that, and its first barriers aren't those of the whole molecule. Whether a search finds such a form is partly chance, and can make similar precursors' binding differ by over 2 eV. The precursor's carbon has no sink in the model's main runs, so any that stays shuts the face, and limits the growth by assumption. A lack of deposition by the precursor alone, or a window's upper end, is therefore no sign that it's stable. In the other limit, if its carbon can also become graphite with no barrier, which may be too easy, the precursor alone first goes on depositing at 300 °C in rev-vdW-DF2. Only bare C atoms and chains become graphite, so any other fragments can jam the face, and delay that by over 100 K.", "rev-vdW-DF2": 0.0, "r²SCAN+rVV10": 0.0, "optB88-vdW": 25.0, "RPBE": 0.0}, {"member": "NH3", "note": "In the model all sites are alike, and each fragment and top has the best place that was found, so on this face every site can act as the step's edge, and the terraces have no paths of their own. As the precursor lands, a ligand already lets go of much of its hold on the metal, so its binding includes that, and its first barriers aren't those of the whole molecule. Whether a search finds such a form is partly chance, and can make similar precursors' binding differ by over 2 eV. The precursor's carbon has no sink in the model's main runs, so any that stays shuts the face, and limits the growth by assumption. A lack of deposition by the precursor alone, or a window's upper end, is therefore no sign that it's stable. In the other limit, if its carbon can also become graphite with no barrier, which may be too easy, the precursor alone first goes on depositing at 300 °C in rev-vdW-DF2. Only bare C atoms and chains become graphite, so any other fragments can jam the face, and delay that by over 100 K.", "rev-vdW-DF2": 0.0, "r²SCAN+rVV10": 0.0, "optB88-vdW": 0.0, "RPBE": 0.0}, {"member": "O2", "note": "With shared crowding, 0 K. The precursor's own deposition leaves 125 K of rev-vdW-DF2's window if its carbon can also become graphite with no barrier. At 300 °C rev-vdW-DF2 favours solid RuO2 after O2, by 0.68 eV an atom. The model keeps such atoms on top, for another dose to remove, so a real film may be less pure, or that solid. In the model all sites are alike, and each fragment and top has the best place that was found, so on this face every site can act as the step's edge, and the terraces have no paths of their own. As the precursor lands, a ligand already lets go of much of its hold on the metal, so its binding includes that, and its first barriers aren't those of the whole molecule. Whether a search finds such a form is partly chance, and can make similar precursors' binding differ by over 2 eV. The precursor's carbon has no sink in the model's main runs, so any that stays shuts the face, and limits the growth by assumption. A lack of deposition by the precursor alone, or a window's upper end, is therefore no sign that it's stable. In the other limit, if its carbon can also become graphite with no barrier, which may be too easy, the precursor alone first goes on depositing at 300 °C in rev-vdW-DF2. Only bare C atoms and chains become graphite, so any other fragments can jam the face, and delay that by over 100 K. RuO2 or RuO3 leaves as fast as its vapour pressure in the model allows at 550 to 650 °C in rev-vdW-DF2; 600 to 650 °C in r²SCAN+rVV10; 525 to 650 °C in optB88-vdW; 400 to 575 °C in RPBE. That rate is an upper bound, and the pressure can be several powers of ten off, so any etching, onset or end of growth there is unsure. Up to 400 °C the film is etched as RuO4 in only some functionals (200 to 400 °C in RPBE), so that may be their error. Near or below the simulated amounts of O*, DFT's layers rebuild the face or react, so their saturation is unsure, and a real face may go on reacting.", "rev-vdW-DF2": 250.0, "r²SCAN+rVV10": 225.0, "optB88-vdW": 225.0, "RPBE": 0.0}, {"member": "O2 and then H2", "note": "With shared crowding, 125 K. The precursor's own deposition leaves 125 K of rev-vdW-DF2's window if its carbon can also become graphite with no barrier. At 300 °C rev-vdW-DF2 favours solid C after Ru(EtCp)2, by 0.49 eV an atom; and RuO2 after O2, by 0.68 eV an atom. The model keeps such atoms on top, for another dose to remove, so a real film may be less pure, or that solid. In the model all sites are alike, and each fragment and top has the best place that was found, so on this face every site can act as the step's edge, and the terraces have no paths of their own. As the precursor lands, a ligand already lets go of much of its hold on the metal, so its binding includes that, and its first barriers aren't those of the whole molecule. Whether a search finds such a form is partly chance, and can make similar precursors' binding differ by over 2 eV. The precursor's carbon has no sink in the model's main runs, so any that stays shuts the face, and limits the growth by assumption. A lack of deposition by the precursor alone, or a window's upper end, is therefore no sign that it's stable. In the other limit, if its carbon can also become graphite with no barrier, which may be too easy, the precursor alone first goes on depositing at 300 °C in rev-vdW-DF2. Only bare C atoms and chains become graphite, so any other fragments can jam the face, and delay that by over 100 K. RuO2 or RuO3 leaves as fast as its vapour pressure in the model allows at 550 to 650 °C in rev-vdW-DF2; 600 to 650 °C in r²SCAN+rVV10; 525 to 650 °C in optB88-vdW; 400 to 575 °C in RPBE. That rate is an upper bound, and the pressure can be several powers of ten off, so any etching, onset or end of growth there is unsure. Up to 400 °C the film is etched as RuO4 in only some functionals (200 to 400 °C in RPBE), so that may be their error.", "rev-vdW-DF2": 250.0, "r²SCAN+rVV10": 225.0, "optB88-vdW": 250.0, "RPBE": 0.0}, {"member": "O3", "note": "With shared crowding, 0 K. The precursor's own deposition leaves 125 K of rev-vdW-DF2's window if its carbon can also become graphite with no barrier. At 300 °C rev-vdW-DF2 favours solid RuO2 after O3, by 0.68 eV an atom. The model keeps such atoms on top, for another dose to remove, so a real film may be less pure, or that solid. In the model all sites are alike, and each fragment and top has the best place that was found, so on this face every site can act as the step's edge, and the terraces have no paths of their own. As the precursor lands, a ligand already lets go of much of its hold on the metal, so its binding includes that, and its first barriers aren't those of the whole molecule. Whether a search finds such a form is partly chance, and can make similar precursors' binding differ by over 2 eV. The precursor's carbon has no sink in the model's main runs, so any that stays shuts the face, and limits the growth by assumption. A lack of deposition by the precursor alone, or a window's upper end, is therefore no sign that it's stable. In the other limit, if its carbon can also become graphite with no barrier, which may be too easy, the precursor alone first goes on depositing at 300 °C in rev-vdW-DF2. Only bare C atoms and chains become graphite, so any other fragments can jam the face, and delay that by over 100 K. RuO2 or RuO3 leaves as fast as its vapour pressure in the model allows at 550 to 650 °C in rev-vdW-DF2; 600 to 650 °C in r²SCAN+rVV10; 525 to 650 °C in optB88-vdW; 400 to 600 °C in RPBE. That rate is an upper bound, and the pressure can be several powers of ten off, so any etching, onset or end of growth there is unsure. Up to 400 °C the film is etched as RuO4 in only some functionals (200 to 400 °C in RPBE), so that may be their error. Near or below the simulated amounts of O*, DFT's layers rebuild the face or react, so their saturation is unsure, and a real face may go on reacting.", "rev-vdW-DF2": 250.0, "r²SCAN+rVV10": 225.0, "optB88-vdW": 225.0, "RPBE": 0.0}, {"member": "O3 and then H2", "note": "With shared crowding, 125 K. The precursor's own deposition leaves 125 K of rev-vdW-DF2's window if its carbon can also become graphite with no barrier. At 300 °C rev-vdW-DF2 favours solid C after Ru(EtCp)2, by 0.49 eV an atom; and RuO2 after O3, by 0.68 eV an atom. The model keeps such atoms on top, for another dose to remove, so a real film may be less pure, or that solid. In the model all sites are alike, and each fragment and top has the best place that was found, so on this face every site can act as the step's edge, and the terraces have no paths of their own. As the precursor lands, a ligand already lets go of much of its hold on the metal, so its binding includes that, and its first barriers aren't those of the whole molecule. Whether a search finds such a form is partly chance, and can make similar precursors' binding differ by over 2 eV. The precursor's carbon has no sink in the model's main runs, so any that stays shuts the face, and limits the growth by assumption. A lack of deposition by the precursor alone, or a window's upper end, is therefore no sign that it's stable. In the other limit, if its carbon can also become graphite with no barrier, which may be too easy, the precursor alone first goes on depositing at 300 °C in rev-vdW-DF2. Only bare C atoms and chains become graphite, so any other fragments can jam the face, and delay that by over 100 K. RuO2 or RuO3 leaves as fast as its vapour pressure in the model allows at 550 to 650 °C in rev-vdW-DF2; 600 to 650 °C in r²SCAN+rVV10; 525 to 650 °C in optB88-vdW; 400 to 600 °C in RPBE. That rate is an upper bound, and the pressure can be several powers of ten off, so any etching, onset or end of growth there is unsure. Up to 400 °C the film is etched as RuO4 in only some functionals (200 to 400 °C in RPBE), so that may be their error.", "rev-vdW-DF2": 250.0, "r²SCAN+rVV10": 225.0, "optB88-vdW": 250.0, "RPBE": 0.0}], "agreement": {"margin": 25.0, "all methods but RPBE": {"on_each_member's_sign": {"agree": 5, "disagree": 0, "too_close_to_tell": 5}, "on_each_pair's_order": {"agree": 27, "disagree": 0, "too_close_to_tell": 18}}, "all methods": {"on_each_member's_sign": {"agree": 0, "disagree": 0, "too_close_to_tell": 10}, "on_each_pair's_order": {"agree": 0, "disagree": 5, "too_close_to_tell": 40}}, "r²SCAN+rVV10 against rev-vdW-DF2": {"on_each_member's_sign": {"agree": 5, "disagree": 0, "too_close_to_tell": 5}, "on_each_pair's_order": {"agree": 29, "disagree": 0, "too_close_to_tell": 16}, "mean_difference": -20.0, "mean_absolute_difference_as_percent_of_the_mean_size": 16.0, "mean_absolute_difference_in_changes_between_members_as_percent_of_their_mean_size": 16.3}, "optB88-vdW against rev-vdW-DF2": {"on_each_member's_sign": {"agree": 5, "disagree": 0, "too_close_to_tell": 5}, "on_each_pair's_order": {"agree": 27, "disagree": 0, "too_close_to_tell": 18}, "mean_difference": -5.0, "mean_absolute_difference_as_percent_of_the_mean_size": 8.0, "mean_absolute_difference_in_changes_between_members_as_percent_of_their_mean_size": 12.2}, "RPBE against rev-vdW-DF2": {"on_each_member's_sign": {"agree": 1, "disagree": 0, "too_close_to_tell": 9}, "on_each_pair's_order": {"agree": 4, "disagree": 5, "too_close_to_tell": 36}, "mean_difference": -115.0, "mean_absolute_difference_as_percent_of_the_mean_size": 96.0, "mean_absolute_difference_in_changes_between_members_as_percent_of_their_mean_size": 104.1}}}]}